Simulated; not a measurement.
{"title": "Diffusion of Re through Mo₂C, as an interstitial", "series": ["Guests in Mo₂C, between the sites", "Re in conducting carbides, between the sites"], "method": "Plane-wave PAW DFT in our DFT code, in a neutral periodic cell of the ideal crystal, of fixed size, at 0 K, with no zero-point energy or spin–orbit coupling. The learned potential PET-OMat-S 1.0 proposed starting structures, and gives none of the values. r²SCAN relaxed them with quicker settings: a 2×2×2 k-mesh, a smearing of 0.2 eV, coarser grids, larger cores for a host's late metals, and plane waves that fade out around 390 eV. r²SCAN's energies are single points at those structures, on a 6×6×5 mesh (interpolated from a coarser one) with that cutoff at 450 eV and a search for lower electronic and magnetic states, and are extrapolated from a smearing of 0.1 eV to none. PBEsol, RPBE and optB86b-vdW gave single points on the coarse mesh, with spin only where r²SCAN has moments and with those structures stretched to each one's own lattice, and take r²SCAN's correction for the mesh.", "search": "The potential found 31 forms and tried 123 paths between them. r²SCAN then made 30 relaxations, screened the saddles that could matter by single points, and made 29 climbing-image elastic bands, from bent starts. No saddle's vibrations were calculated. The search lets the guest push out a host atom that stays near, but adds no other defect to the ideal crystal. This is diffusion through the perfect lattice, while in a real film grain boundaries are often much faster.", "definitions": "The migration barrier is the highest saddle of the lowest path found on which the guest can travel without end, over the defect's lowest form. The highest saddle over the guest's own element is the solution energy plus the barrier. The guest comes from hexagonal close-packed Re. The host's formation energy takes its carbon from diamond. A relaxation volume is by how much the defect would swell the crystal at a fixed shape (which the bulk modulus also assumes), and directions are on the conventional cell's three axes.", "known_errors": "Interstitials' barriers in compounds haven't been checked against measurements. In tests, a final mesh 1.6 times as dense moved 9 barriers by 0.01 eV on average (0.4% of their size, and 0.03 eV at most), and 21 vacancies' formation energies by 0.03 eV on average (1.4% of their size, and 0.13 eV at most). Cells of twice the size moved 14 barriers by 0.09 eV on average (3.0% of their size, and 0.39 eV at most), and 12 vacancies' formation energies by 0.07 eV on average (2.3% of their size, and 0.29 eV at most). VASP in our DFT code's place moved 7 barriers by 0.01 eV on average (0.3% of their size, and 0.02 eV at most), and 4 vacancies' formation energies by 0.01 eV on average (0.3% of their size, and 0.02 eV at most). The search can miss a lower path or form. Of 53 routes that a test searched again, twice as hard and with other potentials, 4 ended with a saddle or a resting form over 0.1 eV lower, and 2 with one that much higher, by up to 23% of the barrier. ", "host": {"name": "Mo₂C", "structure": "anti-α-PbO₂ type", "space_group": "Pbcn (60)", "r²SCAN lattice constants, Å": [4.725, 6.052, 5.209], "r²SCAN bulk modulus, GPa": 308, "supercell": "144 sites, at least 12.05 Å from their images", "formation energy, eV per atom": {"r²SCAN": -0.17, "PBEsol": -0.2, "RPBE": -0.18, "optB86b-vdW": -0.19}, "r²SCAN mean Bader charges, e": {"Mo": 0.8, "C": -1.61}, "r²SCAN chemical potentials, in eV from the pure elements'": {"Mo-rich": {"Mo": 0.0, "C": -0.51}, "C-rich": {"Mo": -0.25, "C": 0.0}}}, "values": {"migration barrier, eV": {"r²SCAN": 0.65, "PBEsol": 0.72, "RPBE": 0.58, "optB86b-vdW": 0.67}, "solution energy, eV": {"r²SCAN": 6.11, "PBEsol": 6.14, "RPBE": 6.05, "optB86b-vdW": 5.95}, "highest saddle over the guest's own element, eV": {"r²SCAN": 6.75, "PBEsol": 6.86, "RPBE": 6.63, "optB86b-vdW": 6.61}, "directions": "That barrier is for travel along [0 0 1] or any equivalent.", "migration barrier in all three dimensions, eV": {"r²SCAN": 0.98, "PBEsol": 1.01, "RPBE": 0.89, "optB86b-vdW": 0.97}, "with the guest never resting on a host atom's site": {"lowest such form over the lowest of all, eV": {"r²SCAN": 0.14, "PBEsol": 0.15, "RPBE": 0.13, "optB86b-vdW": 0.15}, "migration barrier from that form, eV": {"r²SCAN": 0.51, "PBEsol": 0.57, "RPBE": 0.45, "optB86b-vdW": 0.52}}, "agreement": "r²SCAN, PBEsol, RPBE and optB86b-vdW put the migration barrier from 0.58 to 0.72 eV, a spread of 22% of r²SCAN's value."}, "rates": {"about": "Each is log₁₀ of a rate in s⁻¹, as ν exp(−E/kT) with that functional's energy. ν is 2.6 THz, the frequency in a sine-shaped well of the limiting hop's r²SCAN height, length and mass. That leaves out the entropy and the number of equivalent hops, which can add two or more decades, and an error of 0.1 eV is 0.75 decades at 400 °C.", "one interstitial's passages over the highest saddle": {"100 °C": {"r²SCAN": 3.7, "PBEsol": 2.6, "RPBE": 4.5, "optB86b-vdW": 3.4}, "400 °C": {"r²SCAN": 7.6, "PBEsol": 7.0, "RPBE": 8.0, "optB86b-vdW": 7.4}, "800 °C": {"r²SCAN": 9.4, "PBEsol": 9.0, "RPBE": 9.7, "optB86b-vdW": 9.3}}}, "the lowest form, in r²SCAN": {"form": "The guest is on a site of Mo, 0.52 Å from its centre. Empty or shared site: Mo (3.3 Å from the guest). An atom of Mo (2.4 Å from the guest) lies off the sites, 2.23 Å from an atom of C. An atom of Mo (3.9 Å from the guest) lies off the sites, 2.23 Å from an atom of C.", "guest's nearest atoms' distances, Å": {"C": [2.0, 2.15, 2.18], "Mo": [2.39]}, "guest's Bader charge, e": 0.26, "guest's Bader volume, Å³": 14.8, "guest's moment, μB": 0.0, "relaxation volume, Å³": 15.8, "atoms around the guest (x y z from it, Å)": "C 1.03 1.63 -0.54; C -1.51 -1.47 -0.42; C 0.73 -0.03 2.06; Mo -1.55 -0.54 1.74; Mo 2.23 0.05 -1.45; Mo -0.24 -1.49 -2.23; Mo -0.27 1.53 -2.23; Mo 2.07 -1.49 1.23; Mo 2.09 1.50 1.27; Mo -2.61 0.03 -1.32; Mo -0.29 -2.95 0.44; Mo -0.25 3.07 0.41; C 0.94 0.03 -3.11; Mo -0.30 1.55 3.04; Mo -2.75 1.69 1.32"}, "the highest saddle, in r²SCAN": {"on a hop in which": "the guest moves 1.17 Å and an atom of Mo moves 1.03 Å", "guest's nearest atoms' distances, Å": {"C": [2.19, 2.23, 2.8], "Mo": [2.34, 2.42, 2.5, 2.61, 2.78, 2.83]}, "guest's Bader charge, e": -0.03, "guest's Bader volume, Å³": 15.3, "guest's moment, μB": 0.0, "relaxation volume, Å³": 17.3, "atoms around the guest (x y z from it, Å)": "C -1.90 -0.17 1.07; C 0.30 -1.64 -1.48; Mo -1.81 -0.96 -1.14; Mo 1.81 1.57 0.28; Mo 1.70 -1.82 0.22; Mo -0.79 1.43 2.04; Mo -0.84 -1.74 1.99; C -2.00 1.25 -1.52; Mo 1.54 -0.17 -2.37; Mo -0.78 2.81 -0.61; C 2.83 -0.16 1.10; C 0.40 2.93 1.12; Mo 1.56 -0.16 2.75; C 0.39 -3.21 1.12; Mo -3.15 1.32 0.20; C 2.80 1.33 -1.54; Mo -0.71 -3.35 -0.67"}, "path": {"about": "Energies here are r²SCAN's with the quicker settings, over form A, which is the lowest with the final ones. These hops can be repeated without end, and each round advances the guest by 2.6 Å along [0 0 1] on average.", "forms": {"A": {"energy, eV": 0.0, "form": "The guest is on a site of Mo, 0.52 Å from its centre. Empty or shared site: Mo (3.3 Å from the guest). An atom of Mo (2.4 Å from the guest) lies off the sites, 2.23 Å from an atom of C. An atom of Mo (3.9 Å from the guest) lies off the sites, 2.23 Å from an atom of C."}, "B": {"energy, eV": 0.14, "form": "The guest lies off the sites, 0.73 Å from the nearest. Empty or shared site: Mo (0.7 Å from the guest). An atom of Mo (2.4 Å from the guest) lies off the sites, 2.24 Å from an atom of C."}, "C": {"energy, eV": 0.17, "form": "The guest lies off the sites, 1.54 Å from the nearest. Empty or shared site: Mo (1.5 Å from the guest). An atom of Mo (2.3 Å from the guest) lies off the sites, 2.04 Å from an atom of C."}}, "hops": [{"from": "B", "to": "C", "in which": "the guest moves 2.23 Å and an atom of Mo moves 1.59 Å", "top, eV": 0.62}, {"from": "C", "to": "B", "in which": "the guest moves 1.17 Å and an atom of Mo moves 1.03 Å", "top, eV": 0.63}]}, "run_times": ["r²SCAN relaxation of the perfect supercell, in our DFT code (144 atoms): 133 s on 16 vCPUs (AMD EPYC).", "r²SCAN single points at the full cutoff, on the fine mesh with a search for lower electronic states, and on the coarse mesh, in our DFT code (144 atoms): 696 s on 32 vCPUs (AMD EPYC).", "single points in PBEsol, RPBE, optB86b-vdW, in our DFT code (144 atoms): 395 s on 8 vCPUs (AMD EPYC).", "relaxations of a reference crystal or molecule in each functional, in our DFT code, 8 runs (1 to 12 atoms): 5 to 66 s each on 8 vCPUs (AMD EPYC, Intel Xeon).", "a search for forms and paths with the learned potential PET-OMat-S 1.0, which only proposes structures (145 atoms): 1,341 s on 8 vCPUs (Intel Xeon).", "a stretch of the search for the lowest path, which is many r²SCAN relaxations and elastic bands, in our DFT code (145 atoms): 985 s on one H100.", "r²SCAN single points at the full cutoff, on the fine mesh with a search for lower electronic states, and on the coarse mesh, in our DFT code, 7 runs (145 atoms): 41 to 49 s each on one H100.", "single points in PBEsol, RPBE, optB86b-vdW, in our DFT code (145 atoms): 45 s on one H100."]}